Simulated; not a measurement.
{"reaction": "Zn(C2H5)2 + H → Zn(C2H4)(C2H5) + H2", "what": "Abstraction in the gas: H takes H from C.", "about": "One reaction of two uncharged molecules in the gas. The first is a precursor for atomic layer or chemical vapour deposition, a fragment of one or the product of its earlier exchanges, and the other a co-reactant, etchant, by-product or radical that it may meet. Such reactions run where doses overlap, and are only analogues of those on a surface. The reaction was listed by rule, so the same pair may react faster in another way, and its molecules may never have been made. Each is taken as a monomer, though some, such as BH3 and many of Al's, dimerise. Formulas show which atoms are joined, and no multiple bonds.", "method": {"program": "PySCF 2.15.1, in Gaussian basis sets with density fitting. Elements beyond Kr have scalar-relativistic core potentials, and lighter ones no relativity.", "search": "The learned potential OrbMol-v2 searched each molecule's shapes, conformers and spins. It sought the path from random guesses with the bonds half made, and by drawing the free molecules together, and followed each saddle down on both sides. Isomers of one complex are taken to interconvert freely.", "structures": "The lowest few forms of each molecule and the lowest path's saddles were relaxed in ωB97X-D3(BJ), in def2-TZVP with def2-SVP on C and H. So were that path's intermediates, and the reactants' complex and the deepest one where the potential binds them by over 34 kJ/mol, in one whole spin. That functional also gave the harmonic vibrations (by finite differences), the dipoles, the Mayer bond orders and the Hirshfeld charges, whose free atoms are spherical, spin-restricted Hartree–Fock ones.", "energies": "Single points on those structures in def2-TZVPD, with no counterpoise correction. ωB97M-V is the main method, and each molecule has the spin that is lowest in it. Open shells are unrestricted, and so is a singlet saddle, pair's complex or molecule with a partly filled d shell, where ωB97X-D3(BJ) finds that lower. Those states were tested for stability only in that functional, from which the others start. The d⁰ molecules of Cr, Ru and Os were tested too, unless a doubt says otherwise, but are taken as open shells only where all four functionals prefer that by 8 kJ/mol or more, since exact exchange favours it. Other singlet molecules are restricted and untested. r²SCAN has no exact exchange, and usually puts barriers too low. Spin–orbit coupling is left out, but for the levels of free O, OH and halogen atoms, which are from separate first-order PBE0 runs in our DFT code.", "CCSD(T)": "On restricted Hartree–Fock orbitals with a frozen core, in def2-TZVPP, plus MP2's change on going to def2-QZVPP. It isn't extrapolated to a complete basis. Transition metals' outer s and p shells, and the d shells of Ga to Br and In to I, are correlated in these valence bases with no counterpoise correction, which overbinds their saddles and complexes (by up to 26 kJ/mol, or 39%, in a few tests in MP2).", "thermal_terms": "Ideal gases at 1 bar, of rigid rotors with unscaled harmonic vibrations, each in one conformer. The entropy of modes under about 100 cm⁻¹ is damped by Grimme's formula. All the methods share these terms.", "rates": "Transition-state theory from the free reactants over each saddle, with Eckart's tunnelling. That is in series with their meeting, as hard spheres 5 Å across, and with the products' parting, by detailed balance with such a meeting (or for a single product, with its falling apart at kT/h). They're forward rates, in the limit of high pressure, with any complex in a steady state. An error of 10 kJ/mol changes one eightfold at 300 °C. The shared entropies' error can be tenfold too, and isn't in the spread."}, "known_errors": ["Against measurements on small molecules, ωB97M-V missed three of our five marks. Its reaction enthalpies are off by 7 kJ/mol on average (8%) in 27 cases with no transition metal, which passed, and by 20 (24%) in 14 with one, which missed. Its 16 rates of abstraction are off threefold on average, which passed. Its 12 other rates are off twentyfold, and their changes between like cases by 106%, which missed. The worst are its only two of transition metals: Ti(NMe2)4 with NH3 is ten million times too slow, for no known reason, and Fe(CO)4 with H2, which changes spin, 20,000 times too fast. Its 20 activation energies are off by 7 kJ/mol (42%), which missed. In that order CCSD(T), which lacks that Ti case, is off by 6%, 16%, elevenfold, eightfold and 21%. Four more cases have no calculated rate. Nearly all the rates are of silanes and germanes, and none is of Mo, W, Ru, Rh or Ir, nor of an exchange between centres, a silylation, an addition to an oxo or a transfer of O.", "In 47 random cases with a rate, most of them small, a separate search from other random starts gave one over ten times higher in 1 (2%), by 300,000 times, and over ten times lower in 2.", "DFT refines only the potential's lowest saddle for a stage, unless that fails. "], "molecules": {"Zn(C2H5)2": {"spin": "singlet", "reacting_bonds": ["C–H 1.10 Å, order 0.98"], "charges_e": ["Zn +0.48", "C -0.14"], "dipole_D": 0.13, "symmetry_number": 2}, "H": {"spin": "doublet", "dipole_D": 0.0, "symmetry_number": 1}, "Zn(C2H4)(C2H5)": {"spin": "doublet", "charges_e": ["Zn +0.46"], "dipole_D": 0.28, "symmetry_number": 1}, "H2": {"spin": "singlet", "reacting_bonds": ["H–H 0.76 Å, order 1.00"], "dipole_D": 0.0, "symmetry_number": 2}}, "reaction_enthalpy_at_298_K_kJ_mol": {"ωB97M-V": -42.3, "PW6B95-D3(BJ)": -49.3, "PBE0-D3(BJ)": -40.3, "r²SCAN-D4": -61.0, "CCSD(T)": -45.1, "range": "20.7 kJ/mol, 43% of their mean size", "signs": "agree"}, "of_which_zero_point_kJ_mol": -11.1, "reaction_entropy_at_298_K_J_mol_K": 18.7, "ωB97M-V_reaction_free_energy_at_1_bar_kJ_mol": {"100 °C": -49.4, "200 °C": -51.6, "300 °C": -54.0, "400 °C": -56.5}, "paths": [{"whole_spin": "doublet", "tries": 224, "path": "The lowest found. A lower one may exist.", "stages": [{"saddle_between": "the reactants' complex and the products' complex, by descents on the potential, whose saddle is like this one", "imaginary_mode_cm-1": "1165i", "enthalpy_over_the_free_reactants_at_298_K_kJ_mol": {"ωB97M-V": 23.6, "PW6B95-D3(BJ)": 14.3, "PBE0-D3(BJ)": 10.6, "r²SCAN-D4": -5.8, "CCSD(T)": 26.4, "range": "32.2 kJ/mol, 200% of their mean size", "signs": "differ"}, "of_which_zero_point_kJ_mol": -6.9, "entropy_at_298_K_J_mol_K": -86.6, "parting": ["C–H 1.31 Å, order 0.55"], "forming": ["H–H 0.99 Å, order 0.43"], "charge_on_the_first_reactants_atoms_e": 0.04, "spin_on_them": 0.59, "structure_Å": "Zn 0.00 0.00 0.00; C -1.97 0.05 0.10; H -2.29 1.08 0.34; H -2.36 -0.18 -0.90; C -2.48 -0.93 1.13; H -3.32 -1.58 0.84; H -1.53 -1.81 1.34; H -2.61 -0.53 2.14; C 1.95 -0.01 -0.14; H 2.31 1.03 -0.12; H 2.22 -0.40 -1.14; C 2.67 -0.83 0.94; H 3.76 -0.82 0.82; H 2.46 -0.45 1.96; H 2.35 -1.89 0.94; H -0.67 -2.28 1.39"}], "lowest_complexes_found": [{"what": "the reactants' complex", "enthalpy_over_the_free_reactants_at_298_K_kJ_mol": {"ωB97M-V": -70.2, "PW6B95-D3(BJ)": -73.0, "PBE0-D3(BJ)": -69.1, "r²SCAN-D4": -89.3, "range": "20.2 kJ/mol, 27% of their mean size", "signs": "agree"}, "entropy_at_298_K_J_mol_K": -79.4, "parting": ["C–H 1.10 Å, order 0.96"], "forming": ["H–H 3.02 Å, order 0.00"], "other_bonds_between_the_two": ["Zn–H 1.55 Å, order 0.94"], "charge_on_the_first_reactants_atoms_e": 0.19, "spin_on_them": 0.98}]}], "rates": {"°C": [100, 200, 300, 400], "log10_rate_constant_cm3_per_molecule_and_s": {"ωB97M-V": [-13.9, -13.2, -12.7, -12.3], "PW6B95-D3(BJ)": [-12.6, -12.2, -11.8, -11.6], "PBE0-D3(BJ)": [-12.1, -11.7, -11.5, -11.3], "r²SCAN-D4": [-10.2, -10.2, -10.2, -10.1], "CCSD(T)": [-14.3, -13.5, -12.9, -12.5], "range": [4.1, 3.3, 2.7, 2.4]}, "ωB97M-V_log10_chance_per_collision": [-5.2, -4.6, -4.1, -3.8], "ωB97M-V_limited_at_300_°C_by": "a saddle", "ωB97M-V_tunnelling_factor_at_the_highest_saddle": [2.5, 1.8, 1.5, 1.3]}, "run_times": ["search over shapes, conformers and spins, with the learned potential OrbMol-v2, 3 runs (2 to 15 atoms): 12 to 35 s each on 4 vCPUs (AMD EPYC, Intel Xeon).", "ωB97X-D3(BJ) relaxations and vibrations, and single points in four functionals, in PySCF (15 atoms): 303 s on 8 vCPUs (AMD EPYC).", "ωB97X-D3(BJ) relaxations and vibrations, and single points in four functionals, in PySCF, 3 runs (1 to 14 atoms): 3 to 999 s each on 4 vCPUs (AMD EPYC, Intel Xeon).", "search for a reaction's path, with the learned potential OrbMol-v2, 2 runs (16 atoms): 261 to 329 s each on 16 vCPUs (AMD EPYC).", "ωB97X-D3(BJ) saddle search and vibrations, and single points in four functionals, in PySCF (16 atoms): 901 s on 8 vCPUs (AMD EPYC).", "ωB97X-D3(BJ) relaxation of a complex, its vibrations, and single points in four functionals, in PySCF (16 atoms): 874 s on 8 vCPUs (AMD EPYC).", "CCSD(T) in a triple-zeta basis, and MP2 in that and a quadruple-zeta one, in PySCF, 2 runs (14 to 16 atoms): 4,514 to 5,498 s each on 32 vCPUs (AMD EPYC).", "CCSD(T) in a triple-zeta basis, and MP2 in that and a quadruple-zeta one, in PySCF (15 atoms): 1,568 s on 16 vCPUs (AMD EPYC).", "CCSD(T) in a triple-zeta basis, and MP2 in that and a quadruple-zeta one, in PySCF, 2 runs (1 to 2 atoms): 2 to 4 s each on 4 vCPUs (AMD EPYC)."]}